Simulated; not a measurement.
{"title": "Electromigration barriers: the Al vacancy in Os2Al3", "crystal": {"formula": "Os2Al3", "structure": "Os2Al3 type", "space group": "I4/mmm (139)", "r²SCAN conventional cell's edges in Å, and its angles": [3.106, 3.106, 14.172, 90.0, 90.0, 90.0]}, "method": "Plane-wave PAW DFT in our DFT code, in a periodic cell of 125 sites, at the perfect crystal's lattice at 0 K, with no spin–orbit coupling or zero-point energy. The learned potential PET-MAD proposed the starting structures, and gives none of the values. Structures and vibrations are r²SCAN's, without spin, with 0.25 eV of Gaussian smearing and k-points about 0.24 Å⁻¹ apart. Energies are single points on an interpolated mesh that is three times as fine, extrapolated from 0.15 eV of smearing to none, each with a search for lower electronic and magnetic states at 0.40 Å⁻¹. PBEsol and RPBE take those structures, scaled to their own volumes of the crystal. The smooth cutoff's middle is 540 eV in r²SCAN and 360 eV in the others. Each energy is corrected to zero pressure, by r²SCAN's stress and bulk modulus. The vibrations of form 2 were run separately, in 11 minutes on an H100, and aren't among its listed runs.", "lab_check": "This method missed its lab check. The main method differed from the measured values of 12 energies of vacancies' formation and migration by 12% on average; 5 elements' activation energies of self-diffusion by 3% on average; 5 elements' diffusion coefficients at high temperatures by a factor of 6.9 on average (all too low); 7 tracers' activation energies in compounds by 27% on average (5 too high); and 4 tracers' diffusion coefficients in compounds by a factor of 110 on average (all too low). Those are in Al, Co, Cu, Mo, MoSi2, Ni2Si, Ni3Al, NiAl, TiAl and W, and we found no firm value for Ru, Rh or Ir. Only the compounds' tracers were outside our limits. Compounds were taken as exactly stoichiometric, though a slight excess of one element can move their energies by more than these misses.", "our_tests": "In r²SCAN, in five or six crystals of high symmetry, cells of over twice the size moved 24 single defects' formation energies by 2% on average (0.13 eV at most), and 10 vacancies' barriers by 2% (0.08 eV). One of those cells' 9 searches for an interstitial missed its lowest form, by 0.2 eV. Denser k-points moved such energies by under 1% on average, and prefactors by up to threefold. A second search, on another potential, repeated 20 of 20 defects' barriers, and VASP's single points differed on 13 by under 1% on average (0.04 eV at most). A search can still miss a lower form or route. ", "about": "As this defect travels it carries 1 Al atom the other way. A migration barrier is the highest saddle of the lowest route found on which the defect advances without end, over the lowest form that has the same atoms, which needn't lie on that route. How much it carries depends on its number too, so the activation energy adds its formation energy, with atoms taken from or given to the bulk. That is an effective energy at 300 °C, with the chemical potentials that the bulk's single defects set at the exact composition. Rates are from classical harmonic transition-state theory, with the forms in equilibrium with each other, and are poor for barriers under about 0.15 eV. All methods use r²SCAN's vibrations of all the free atoms, in which any mode under 1.0 THz counts as that, but for a saddle's unstable one. Diffusion is that of a walk on the listed hops. A hop with no prefactor of its own takes that of r²SCAN's limiting one, and a form with no vibrations of its own takes the entropy of r²SCAN's lowest. The walk's count of parallel paths can be threefold off. The temperatures stand for a working chip, an accelerated test and the hottest step in making its wiring, at zero pressure. The current's force isn't calculated here. Lengths are in Å, volumes in Å³, charges in e and moments in μB. Bader charges are rough, and are left out where the program found their basins unstable.", "search": {"about": "The potential tried hops of near atoms of either element into an empty site, and of two in a chain where one alone fell back. The defect had to stay within about 5 Å across, with at most three further misplaced atoms or empty sites. It sought no saddle over 7 eV. r²SCAN screened the likely hops by single points, and refined the lowest routes by climbing-image elastic bands.", "on the potential": {"forms": 26, "elastic bands": 89}, "in r²SCAN": {"single points": 9, "relaxations": 3, "elastic bands": 2}}, "effective formation energy of its lowest form, eV": {"r²SCAN": 2.53, "PBEsol": 2.37, "RPBE": 2.18, "spread": "0.36 eV, or 15% of their mean size"}, "supercell": [[7.7646, -7.7646, 7.086], [7.7646, 7.7646, 7.086], [-7.7646, 7.7646, 7.086]], "perfect crystal, in r²SCAN": {"Al": {"mean Bader charge": 2.17, "mean Bader volume": 4.63}, "Os": {"mean Bader charge": -3.26, "mean Bader volume": 27.2}}, "forms, with energies over each method's lowest": [{"form": 1, "energy, eV": {"r²SCAN": 0.0, "PBEsol": 0.0, "RPBE": 0.0}, "in r²SCAN": {"parts": [{"part": "Al vacancy", "site's multiplicity and symmetry": "4, 4mm", "neighbours": {"Os": "4 at 2.46, 1 at 3.04", "Al": "4 at 2.55, 1 at 2.80, 4 at 3.09"}, "neighbours in the perfect cell": {"Os": "4 at 2.53, 1 at 2.80", "Al": "4 at 2.68, 1 at 2.77, 4 at 3.11"}, "neighbours' mean Bader charges": {"Os": -2.82, "Al": 2.13}}], "structure": {"elements, in order": "Al74Os50", "positions": [[4.6602, -4.6578, 7.058], [4.659, -4.6587, 4.3033], [7.7804, -4.659, 7.0732], [7.752, -4.659, 9.8442], [0.007, 3.1057, 11.3955], [-0.0169, 0.0169, 0.0113], [-0.0505, 0.0506, 2.7764], [0.0244, -0.0244, 11.3883], [1.5701, -1.5701, 7.0973], [1.6039, -1.6038, 9.8624], [1.5288, -1.5287, 4.3023], [4.6585, -1.5375, 7.0734], [4.6585, -1.5659, 9.8441], [4.6587, -1.546, 4.3095], [7.748, -1.5697, 7.0974], [7.7145, -1.6031, 9.8624], [0.0247, 6.2364, 11.3882], [-1.5016, 1.5014, 7.1148], [-1.5462, 1.5462, 9.8806], [-1.6499, 1.6495, 4.2744], [1.5356, 1.5527, 7.0825], [1.5615, 1.5513, 9.866], [1.542, 1.5612, 4.3085], [4.6589, 1.5486, 7.085], [4.6588, 1.5523, 9.8613], [4.6588, 1.5539, 4.3191], [7.7818, 1.5526, 7.0827], [7.756, 1.5514, 9.8661], [0.0108, 9.3255, 11.3947], [-4.71, 4.7098, 7.1148], [-4.6653, 4.6653, 9.8806], [-4.5619, 4.5614, 4.2746], [-1.5012, 4.7104, 7.1148], [-1.5461, 4.6656, 9.8805], [-1.6492, 4.5623, 4.2742], [1.5354, 4.6588, 7.0825], [1.5614, 4.6602, 9.866], [1.5419, 4.6503, 4.3084], [3.1015, 3.1059, 14.171], [3.1053, 3.1058, 16.9474], [3.1068, 3.1058, 11.405], [4.6588, 4.6632, 7.085], [4.6588, 4.6595, 9.8614], [4.6587, 4.6577, 4.319], [6.2161, 3.1059, 14.171], [6.2125, 3.1059, 16.9475], [6.2107, 3.1059, 11.405], [7.782, 4.6591, 7.0826], [7.7561, 4.6603, 9.8661], [0.0109, 12.4154, 11.3946], [9.3008, 3.1056, 14.1589], [9.3291, 3.1057, 16.931], [9.3106, 3.1058, 11.3956], [-4.6588, 7.7473, 7.0825], [-4.6602, 7.7731, 9.866], [3.1143, -0.0111, 11.3944], [-1.5528, 7.7471, 7.0824], [-1.5515, 7.773, 9.866], [6.2032, -0.0112, 11.3943], [1.5704, 7.7822, 7.0973], [1.6043, 7.816, 9.8623], [9.2937, -0.0239, 11.3885], [3.1056, 6.2288, 14.1687], [3.1043, 6.2031, 16.9521], [3.1139, 6.2226, 11.3946], [4.6585, 7.7485, 7.0732], [4.6586, 7.7768, 9.8445], [12.4233, -0.007, 11.3956], [6.2119, 6.229, 14.1686], [6.2131, 6.2032, 16.9521], [6.2035, 6.2227, 11.3944], [3.055, 9.2667, 14.2008], [3.0994, 9.3111, 16.9666], [3.2031, 9.415, 11.361], [-3.1053, 3.1061, 5.8164], [-3.1057, 3.1059, 8.6253], [-0.0381, 3.1057, 5.5614], [0.0068, 3.1058, 8.6158], [-0.0222, 0.0221, 5.5479], [0.0199, -0.02, 8.618], [1.5753, -1.5752, 12.6339], [1.5332, -1.5332, 1.532], [4.6588, -1.5912, 12.6475], [-3.1058, 6.2184, 8.6158], [7.7427, -1.5748, 12.6339], [0.0202, 6.2319, 8.618], [-1.5391, 1.5391, 12.6445], [-1.6137, 1.6129, 1.5037], [1.5569, 1.5429, 12.6589], [1.551, 1.5546, 1.5161], [4.6588, 1.5455, 12.66], [-3.1057, 9.3205, 8.5961], [7.7604, 1.5429, 12.6588], [0.002, 9.3191, 8.6022], [3.0922, -3.0922, 5.5586], [3.1659, -3.1676, 8.5898], [-1.5388, 4.6728, 12.6442], [6.1523, -3.1656, 8.5896], [1.5568, 4.6687, 12.6589], [9.3156, -3.1077, 8.6022], [3.0984, 3.1058, 5.574], [3.1088, 3.1059, 8.5961], [4.6588, 4.6662, 12.66], [4.6588, 4.6557, 15.6821], [-1.5455, 10.8705, 12.6601], [6.2087, 3.1059, 8.5961], [7.7606, 4.6688, 12.6588], [7.7666, 4.6572, 15.6882], [1.5906, 10.8705, 12.6478], [9.3108, 3.1059, 8.616], [3.096, 0.0039, 5.573], [3.1076, -0.0021, 8.6021], [-1.543, 7.7684, 12.659], [6.2099, -0.002, 8.6022], [1.5755, 7.7871, 12.6341], [9.298, -0.0195, 8.618], [10.8604, -1.557, 12.659], [3.1074, 6.2138, 8.6021], [4.6588, 7.8024, 12.6476], [4.6587, 7.7578, 15.702], [6.2216, 6.2077, 19.7449], [6.21, 6.2137, 8.6022], [10.857, 1.5395, 12.6448], [3.1673, 9.3797, 8.5899]]}}}, {"form": 2, "energy, eV": {"r²SCAN": 0.1, "PBEsol": 0.07, "RPBE": 0.04}, "in r²SCAN": {"parts": ["Os vacancy", {"part": "Os on Al's site", "site's multiplicity and symmetry": "4, 4mm"}], "the parts' distances from each other, from an antisite's lattice site": [2.53], "its vibrations' entropy over form 1's, with thermal expansion, in k": -2.1, "its share of these defects at 300 °C": 0.06}}, {"form": 3, "energy, eV": {"r²SCAN": 1.39, "PBEsol": 1.43, "RPBE": 1.3}, "in r²SCAN": {"parts": [{"part": "Al vacancy", "site's multiplicity and symmetry": "2, 4/mmm"}]}}], "hops, with energies likewise": [{"hop": 1, "from form": 1, "to form": 1, "moves": ["Al goes 2.42 Å, from Al's site to Al's site"], "saddle, eV": {"r²SCAN": 0.99, "PBEsol": 0.89, "RPBE": 0.87}, "r²SCAN Vineyard prefactor from form 1, THz": 11.0}, {"hop": 2, "from form": 3, "to form": 1, "moves": ["Al goes 2.69 Å along about ⟨001⟩, from Al's site to Al's site"], "saddle, eV": {"r²SCAN": 2.21, "PBEsol": 2.13, "RPBE": 1.94}, "r²SCAN Vineyard prefactor from form 1, THz": 2.8}], "directions": {"in the basal plane": {"the hops in one period of r²SCAN's route, each in some orientation and sense": [1, 1], "limiting hop": {"r²SCAN": 1, "PBEsol": 1, "RPBE": 1}, "migration barrier, eV": {"r²SCAN": 0.99, "PBEsol": 0.89, "RPBE": 0.87, "spread": "0.12 eV, or 14% of their mean size"}, "activation energy, with its formation, eV": {"r²SCAN": 3.52, "PBEsol": 3.26, "RPBE": 3.04, "spread": "0.48 eV, or 15% of their mean size"}, "r²SCAN migration volume": 0.1, "rates": {"r²SCAN unstable mode, i THz": 4.8, "r²SCAN Vineyard prefactor from form 1, in the fixed cell, THz": 11.0, "prefactor with thermal expansion, as used, THz": 12.0, "log10 of the passages over one such saddle each way, per second, over the number of defects in the lowest form": {"100 °C": {"r²SCAN": -0.3, "PBEsol": 1.0, "RPBE": 1.4, "spread": 1.7}, "300 °C": {"r²SCAN": 4.4, "PBEsol": 5.2, "RPBE": 5.4, "spread": 1.0}, "400 °C": {"r²SCAN": 5.6, "PBEsol": 6.4, "RPBE": 6.6, "spread": 1.0}}}, "log10 of the defect's own diffusion coefficient at 300 °C, in cm²/s": {"r²SCAN": -11.0, "PBEsol": -10.2, "RPBE": -10.0}, "limiting saddle, in r²SCAN": {"moving atoms": [{"element": "Al", "off the straight line": 0.0, "neighbours": {"Os": "2 at 2.46, 4 at 3.07", "Al": "4 at 2.59"}, "Bader charge": 1.96, "Bader volume": 6.4}], "structure": {"elements, in order": "Al74Os50", "positions": [[4.6419, -4.6421, 7.0766], [4.6527, -4.6528, 4.3007], [7.7959, -4.6235, 7.0699], [7.7909, -4.6985, 9.8551], [0.0083, 3.1111, 11.3891], [0.036, -0.0361, -0.0256], [-0.1065, 0.1064, 2.821], [0.0155, -0.0155, 11.3777], [1.5529, -1.5529, 7.0861], [1.5961, -1.596, 9.8651], [1.5098, -1.5099, 4.307], [4.669, -1.5587, 7.089], [4.6405, -1.5548, 9.8516], [4.6633, -1.5485, 4.3125], [7.7314, -1.5921, 7.1097], [7.7408, -1.5824, 9.8554], [0.0113, 6.2233, 11.3953], [-1.5362, 1.5361, 7.0954], [-1.5469, 1.547, 9.8714], [-2.3293, 2.3296, 3.5429], [1.5472, 1.5631, 7.0832], [1.5574, 1.5575, 9.8596], [1.551, 1.5345, 4.3205], [4.6562, 1.5504, 7.086], [4.6557, 1.5557, 9.858], [4.6615, 1.5499, 4.3141], [7.7722, 1.5569, 7.0871], [7.7607, 1.5474, 9.8619], [0.0083, 9.3264, 11.3976], [-4.6948, 4.6948, 7.1116], [-4.6743, 4.6742, 9.8802], [-4.5523, 4.5523, 4.2648], [-1.5176, 4.6899, 7.1021], [-1.5477, 4.6671, 9.869], [-1.5926, 4.685, 4.317], [1.5137, 4.6257, 7.0623], [1.5645, 4.67, 9.8628], [1.5235, 4.635, 4.3167], [3.0983, 3.1018, 14.171], [3.0974, 3.097, 16.9465], [3.1099, 3.1114, 11.3962], [4.6628, 4.6663, 7.0849], [4.6677, 4.6671, 9.8604], [4.6532, 4.6548, 4.3101], [6.2142, 3.1084, 14.1721], [6.2089, 3.109, 16.9441], [6.2148, 3.1031, 11.4002], [7.7719, 4.6661, 7.0859], [7.7627, 4.6537, 9.866], [-0.005, 12.4216, 11.392], [9.3232, 3.0957, 14.175], [9.3194, 3.1243, 16.9376], [9.3131, 3.1013, 11.3985], [-4.6661, 7.7574, 7.086], [-4.6538, 7.7665, 9.866], [3.1077, 0.005, 11.392], [-1.5569, 7.7572, 7.0871], [-1.5474, 7.7686, 9.862], [6.2028, -0.0083, 11.3977], [1.5922, 7.7978, 7.1098], [1.5824, 7.7884, 9.8554], [9.306, -0.0112, 11.3953], [3.1391, 6.251, 14.1483], [3.0946, 6.2002, 16.9489], [3.1298, 6.2411, 11.4027], [4.6236, 7.7336, 7.0699], [4.6987, 7.7385, 9.855], [12.418, -0.0083, 11.389], [6.2015, 6.2174, 14.1692], [6.207, 6.2072, 16.9458], [6.23, 6.2136, 11.4066], [3.0748, 9.2823, 14.1881], [3.0975, 9.3123, 16.955], [3.0797, 9.3574, 11.403], [-3.1086, 3.1087, 5.743], [-3.111, 3.111, 8.6297], [-0.0841, 3.0416, 5.505], [0.0042, 3.1123, 8.6054], [-0.0338, 0.0338, 5.5857], [0.0163, -0.0164, 8.6131], [1.576, -1.576, 12.6259], [1.5298, -1.5298, 1.5461], [4.6395, -1.5588, 12.663], [-3.1049, 6.216, 8.612], [7.7594, -1.5539, 12.6551], [0.0168, 6.2246, 8.6022], [-1.5478, 1.5477, 12.6283], [-1.5501, 1.5503, 1.3429], [1.5572, 1.5538, 12.646], [1.5469, 1.5337, 1.509], [4.6606, 1.5556, 12.6597], [-3.1032, 9.3195, 8.5984], [7.7632, 1.5435, 12.6652], [0.0081, 9.3222, 8.6042], [3.0894, -3.0894, 5.5592], [3.1398, -3.1397, 8.5865], [-1.5465, 4.6629, 12.6527], [6.1474, -3.1901, 8.6672], [1.5658, 4.6757, 12.6559], [9.3164, -3.111, 8.603], [3.0977, 3.1012, 5.5679], [3.1073, 3.1153, 8.5928], [4.6634, 4.6669, 12.6539], [4.6494, 4.6574, 15.6789], [-1.5556, 10.8686, 12.6596], [6.2098, 3.1032, 8.5983], [7.7665, 4.6558, 12.6611], [7.7616, 4.6607, 15.6831], [1.5588, 10.8898, 12.663], [9.3133, 3.1049, 8.612], [3.1087, -0.0019, 5.575], [3.104, 0.0029, 8.5971], [-1.5435, 7.7661, 12.6652], [6.207, -0.0081, 8.6042], [1.554, 7.7699, 12.655], [9.3048, -0.0169, 8.6022], [10.8536, -1.5657, 12.6558], [3.1112, 6.2127, 8.603], [4.723, 7.8487, 12.591], [4.6524, 7.7605, 15.6915], [6.2107, 6.2075, 19.7319], [6.2309, 6.2175, 8.5949], [10.8663, 1.5465, 12.6527], [3.1899, 9.3818, 8.6671]]}}}, "along c": {"the hops in one period of r²SCAN's route, each in some orientation and sense": [2, 1, 2], "limiting hop": {"r²SCAN": 2, "PBEsol": 2, "RPBE": 2}, "migration barrier, eV": {"r²SCAN": 2.21, "PBEsol": 2.13, "RPBE": 1.94, "spread": "0.26 eV, or 12% of their mean size"}, "activation energy, with its formation, eV": {"r²SCAN": 4.74, "PBEsol": 4.5, "RPBE": 4.12, "spread": "0.62 eV, or 14% of their mean size"}, "r²SCAN migration volume": 7.7, "rates": {"r²SCAN unstable mode, i THz": 4.8, "r²SCAN Vineyard prefactor from form 1, in the fixed cell, THz": 2.8, "prefactor with thermal expansion, as used, THz": 62.0, "log10 of the passages over one such saddle each way, per second, over the number of defects in the lowest form": {"100 °C": {"r²SCAN": -16.0, "PBEsol": -15.0, "RPBE": -12.5, "spread": 3.5}, "300 °C": {"r²SCAN": -5.6, "PBEsol": -5.0, "RPBE": -3.3, "spread": 2.3}, "400 °C": {"r²SCAN": -2.7, "PBEsol": -2.2, "RPBE": -0.8, "spread": 1.9}}}, "log10 of the defect's own diffusion coefficient at 300 °C, in cm²/s": {"r²SCAN": -20.5, "PBEsol": -19.9, "RPBE": -18.3}, "limiting saddle, in r²SCAN": {"moving atoms": [{"element": "Al", "off the straight line": 0.0, "neighbours": {"Os": "4 at 2.37"}, "Bader charge": 2.05, "Bader volume": 6.0}], "structure": {"elements, in order": "Al74Os50", "positions": [[4.6588, -4.6588, 8.6303], [4.6588, -4.6589, 4.3859], [7.7974, -4.6587, 7.0779], [7.7562, -4.6588, 9.8298], [0.0022, 3.1058, 11.4193], [0.0673, -0.0672, -0.0216], [0.0348, -0.0347, 2.8271], [-0.0317, 0.0318, 11.4222], [1.4858, -1.4858, 7.0644], [1.5182, -1.5182, 9.9131], [1.5847, -1.5847, 4.3362], [4.6588, -1.5202, 7.0778], [4.6587, -1.5613, 9.8298], [4.6588, -1.5509, 4.3334], [7.8318, -1.4858, 7.0644], [7.7994, -1.5182, 9.9131], [-0.0317, 6.1799, 11.4222], [-1.5202, 1.5203, 7.0911], [-1.5691, 1.5691, 9.8816], [-1.6231, 1.6232, 4.2445], [1.5284, 1.5572, 7.0872], [1.5508, 1.5561, 9.8759], [1.5511, 1.5718, 4.306], [4.6588, 1.549, 7.0983], [4.6588, 1.5595, 9.8532], [4.6588, 1.5631, 4.3178], [7.7892, 1.5573, 7.0872], [7.7668, 1.5561, 9.8759], [0.0019, 9.3364, 11.392], [-4.6914, 4.6914, 7.0911], [-4.6425, 4.6425, 9.8817], [-4.5885, 4.5885, 4.2445], [-1.5202, 4.6914, 7.0911], [-1.5691, 4.6425, 9.8817], [-1.6232, 4.5884, 4.2445], [1.5284, 4.6544, 7.0872], [1.5508, 4.6555, 9.8759], [1.551, 4.6399, 4.3059], [3.1019, 3.1058, 14.1844], [3.1125, 3.1058, 16.9393], [3.1161, 3.1058, 11.4038], [4.6588, 4.6627, 7.0983], [4.6588, 4.6522, 9.8532], [4.6588, 4.6485, 4.3177], [6.2156, 3.1059, 14.1844], [6.2051, 3.1058, 16.9393], [6.2015, 3.1058, 11.4038], [7.7892, 4.6544, 7.0872], [7.7669, 4.6555, 9.876], [0.002, 12.4045, 11.392], [9.2848, 3.1059, 14.1638], [9.326, 3.1058, 16.9158], [9.3155, 3.1058, 11.4194], [-4.6544, 7.74, 7.0872], [-4.6555, 7.7624, 9.8759], [3.1247, -0.0019, 11.392], [-1.5572, 7.74, 7.0872], [-1.5561, 7.7624, 9.8759], [6.1928, -0.002, 11.392], [1.4857, 7.6973, 7.0644], [1.5182, 7.7299, 9.9131], [9.3493, 0.0317, 11.4222], [3.1102, 6.2362, 14.1732], [3.1091, 6.2139, 16.962], [3.1247, 6.2136, 11.392], [4.6589, 7.7317, 7.0778], [4.6588, 7.773, 9.8297], [12.4234, -0.002, 11.4194], [6.2074, 6.2362, 14.1732], [6.2085, 6.2139, 16.962], [6.1929, 6.2136, 11.392], [3.0732, 9.2849, 14.1771], [3.1221, 9.3337, 16.9677], [3.1761, 9.3878, 11.3305], [-3.1058, 3.1058, 5.7351], [-3.1058, 3.1058, 8.6053], [-0.037, 3.1058, 5.5437], [-0.0044, 3.1058, 8.6139], [-0.0143, 0.0143, 5.536], [-0.0147, 0.0147, 8.6212], [1.5673, -1.5672, 12.622], [1.5677, -1.5677, 1.5352], [4.6588, -1.59, 12.6297], [-3.1058, 6.2072, 8.6139], [7.7503, -1.5673, 12.6219], [-0.0147, 6.197, 8.6213], [-1.5656, 1.5658, 12.6939], [-1.4294, 1.4294, 1.4603], [1.5742, 1.5495, 12.6611], [1.5631, 1.5418, 1.5272], [4.6588, 1.549, 12.6697], [-3.1058, 9.3098, 8.598], [7.7434, 1.5494, 12.6611], [-0.0101, 9.3064, 8.6132], [3.1187, -3.1186, 5.6079], [2.9824, -2.9824, 8.5464], [-1.5656, 4.6459, 12.6938], [6.3351, -2.9824, 8.5464], [1.5742, 4.6622, 12.6611], [9.3277, -3.0948, 8.6132], [3.102, 3.1058, 5.5837], [3.0982, 3.1058, 8.598], [4.6588, 4.6627, 12.6697], [4.6588, 4.6664, 15.684], [-1.549, 10.8705, 12.6697], [6.2194, 3.1059, 8.598], [7.7434, 4.6622, 12.661], [7.7545, 4.6699, 15.6992], [1.59, 10.8704, 12.6296], [9.322, 3.1058, 8.6139], [3.1024, 0.0212, 5.5751], [3.0948, 0.0101, 8.6132], [-1.5494, 7.7858, 12.6611], [6.2228, 0.0101, 8.6132], [1.5673, 7.7789, 12.622], [9.3323, 0.0147, 8.6213], [10.867, -1.5742, 12.6611], [3.0948, 6.2016, 8.6132], [4.6588, 7.8017, 12.6296], [4.6588, 7.7691, 15.6999], [6.2152, 6.1904, 19.7471], [6.2228, 6.2016, 8.6132], [10.8832, 1.5656, 12.694], [2.9824, 9.1941, 8.5463]]}}}}, "for reference, copper's vacancy, calculated alike": {"migration barrier, eV": {"r²SCAN": 0.81, "PBEsol": 0.82, "RPBE": 0.69}, "activation energy, with its formation, eV": {"r²SCAN": 1.96, "PBEsol": 2.07, "RPBE": 1.68}}, "doubts": ["Some of these results are doubtful; see the notes after them."], "notes_on_the_results": {"doubts": ["Among the single defects, which set the chemical potentials: The search found other magnetic states, lower by up to 0.41 eV in r²SCAN, 0.12 eV in PBEsol and 0.20 eV in RPBE. Their energies are used, but their structures weren't relaxed again. r²SCAN tends to overstate metals' magnetism."]}, "run_times": ["r²SCAN relaxation of the crystal, and its stresses in each functional, in our DFT code (5 atoms): 214 s on 16 vCPUs (AMD EPYC).", "r²SCAN relaxation in our DFT code (125 atoms): 8 s on one H200.", "r²SCAN single point, with a search for lower electronic states, in our DFT code (125 atoms): 21 s on one H200.", "PBEsol single point, with a search for lower electronic states, in our DFT code (125 atoms): 12 s on one H200.", "RPBE single point, with a search for lower electronic states, in our DFT code (125 atoms): 12 s on one H200.", "r²SCAN vibrations in our DFT code, 2 runs (125 atoms): 12 to 13 s each on one H200.", "search for forms and paths on a learned potential (124 atoms): 612 s on 16 vCPUs (AMD EPYC).", "r²SCAN single points on proposed structures in our DFT code, 2 runs (124 atoms): 114 to 206 s each on 16 vCPUs (AMD EPYC).", "r²SCAN relaxation in our DFT code, 3 runs (124 atoms): 80 to 286 s each on 16 vCPUs (AMD EPYC, Intel Xeon).", "r²SCAN climbing-image elastic band in our DFT code, 2 runs (124 atoms): 1,675 to 1,774 s each on 16 vCPUs (Intel Xeon).", "r²SCAN single point, with a search for lower electronic states, in our DFT code (124 atoms): 1,821 s on 16 vCPUs (Intel Xeon).", "PBEsol single point, with a search for lower electronic states, in our DFT code (124 atoms): 135 s on 16 vCPUs (AMD EPYC).", "RPBE single point, with a search for lower electronic states, in our DFT code (124 atoms): 130 s on 16 vCPUs (AMD EPYC).", "r²SCAN single point, with a search for lower electronic states, in our DFT code, 4 runs (124 atoms): 22 to 37 s each on one H100.", "PBEsol single point, with a search for lower electronic states, in our DFT code, 4 runs (124 atoms): 14 to 16 s each on one H100.", "RPBE single point, with a search for lower electronic states, in our DFT code, 4 runs (124 atoms): 15 to 16 s each on one H100.", "r²SCAN vibrations, for some of the atoms, in our DFT code, 7 runs (124 atoms): 107 to 129 s each on one H100."]}